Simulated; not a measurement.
{"material": "F-43m ScNiSb(110) on C222₁ Y₃TaO₇(100)", "family": "junctions of semiconductors and insulators", "design": {"substrate": "Y3TaO7", "film": "ScNiSb", "fit": 1}, "method": "One abrupt interface between two stoichiometric slabs in vacuum, at 0 K, with the film strained to the substrate. Indices are on the axes of each space group's standard setting. Each crystal was relaxed beforehand in r²SCAN+rVV10 in VASP. The learned potential PET-MAD ranked its faces and endings, and with D3 chose the arrangement, and but for magnetic metals and some other magnets set the film's thinning and inner displacements and each slab's far face, which DFT holds as they are. r²SCAN+rVV10 in our DFT code (PAW, 480 eV, dipole correction) relaxed up to 6 Å on each side of the interface, and the same atoms of each slab alone, for up to three pairs of endings. The values are those of the pair with the highest work of separation less the cost of its two cuts, which is the potential's less what the bare slabs gain in DFT. Band edges are those of the unstrained bulk crystals in HSE06, plus any spin–orbit shift from r²SCAN in VASP, lined up by the atoms' potentials in each slab's middle, and followed to the interface along any field there.", "check_against_measurements": {"summary": "The valence offsets were compared with published measurements on 103 pairs, whatever face was measured, and the conduction offsets on 40, many of them derived from measured gaps. They were 0.91 and 0.93 eV off (root mean square). Half of the valence offsets were within 0.38 eV, but 19 missed by over 1 eV, and the worst by 3.9 eV. Sorted afterwards, those with a face that is said to be made neutral by a partly filled plane, or with a warning of a field, did no better than predicting no change, and those with a gap of over 6 eV were about 1.2 eV off. The work and the dipole are unchecked. About a fifth of the library was added after this comparison: most of its magnets, ordered alloys and semimetals, every crystal of over 24 atoms, and those with Pr, Nd or a noble gas.", "properties": {"valence offset": {"bar": "missed, with a mean error in a change of 0.92 eV, against a bar of 0.35 and 1.76 for predicting no change", "least_change_taken_as_resolved": "0.95 eV"}, "conduction offset": {"bar": "missed, with a mean error in a change of 0.70 eV, against a bar of 0.35 and 1.42 for predicting no change", "least_change_taken_as_resolved": "0.95 eV"}}}, "known_limit": "Our DFT code often warns that a k-mesh, which is shifted off Γ, lacks the crystal's symmetry. For 107 bulk crystals with that warning, the HSE06 gaps were within 0.1 eV of VASP's. Its effect on the slabs is untested.", "warnings": ["Nothing tests how far the two crystals would react in time, or whether this interface could be grown. Other faces, endings or oxygen contents can give very different values."], "caution": "Some of these results are doubtful; see the notes after them.", "substrate": {"formula": "Y3TaO7", "space_group": "C222_1", "lattice_lengths_A": [7.451, 10.467, 7.424], "face": "(100)", "cells_in_the_ending": 1, "outer_planes_before_relaxing": "Y₂, O₄ at 0.5 Å, YTa₂O₆ at 2.0 Å, Y at 2.2 Å (the cut goes through a plane of Y₄O₂, and leaves it partly filled, with Y₂)", "on_the_relaxed_bare_face": "each element's outermost atom lies at a depth of 0.0 Å for O, 0.1 Å for Y and 1.6 Å for Ta", "hse06_gap_eV": 5.07, "r2scan_rvv10_gap_without_spin_orbit_coupling_eV": 4.06, "spin_orbit_coupling_included": true, "bare_ionisation_energy_eV": 5.62, "bare_electron_affinity_eV": 0.55}, "film": {"formula": "ScNiSb", "space_group": "F-43m", "lattice_lengths_A": [6.066, 6.066, 6.066], "face": "(110)", "cells_in_the_ending": 1, "outer_planes_before_relaxing": "ScNiSb, ScNiSb at 2.1 Å", "on_the_relaxed_bare_face": "each element's outermost atom lies at a depth of 0.0 Å for Sb, 0.2 Å for Sc and 0.3 Å for Ni", "note": "The lattice lengths are the unstrained crystal's, and the bare levels the strained film's.", "hse06_gap_eV": 0.36, "r2scan_rvv10_gap_without_spin_orbit_coupling_eV": 0.35, "spin_orbit_coupling_included": true, "bare_ionisation_energy_eV": 4.01, "bare_electron_affinity_eV": 3.65}, "fit": "3 cells of ScNiSb(110) on 1 of Y₃TaO₇(100), with [1-1-2] along [001], in 77.7 Å² and 209 atoms; the film is strained by −0.1% and −0.4% in the plane and +0.2% along its normal", "values": {"valence_offset_eV": 3.91, "conduction_offset_eV": -0.79, "work_of_separation_J_per_m2": 1.37, "shortest_distance_across_A": 1.97, "interface_dipole_eV": 2.31, "alignment": "straddling (type I), with the lower conduction edge in ScNiSb and the higher valence edge in ScNiSb"}, "standard_errors": {}, "definitions": {"valence_offset_eV": "The film's valence edge less the substrate's.", "conduction_offset_eV": "The film's conduction edge less the substrate's.", "work_of_separation_J_per_m2": "The energy to part the interface into two relaxed slabs, with the film still strained.", "shortest_distance_across_A": "The shortest distance between an atom of the substrate and one of the film.", "interface_dipole_eV": "How far joining raises the film's levels against the substrate's, from where a common vacuum level puts them."}, "search": ["the learned potential PET-MAD, with D3's dispersion, relaxed 64 placings of 2 pairs of endings, and has a work of separation of 1.62 J/m² for this one", "Y₃TaO₇ ends, before relaxing and in one cell of its face, in Y₂, O₄ at 0.5 Å, YTa₂O₆ at 2.0 Å, Y at 2.2 Å (the cut goes through a plane of Y₄O₂, and leaves it partly filled, with Y₂)", "ScNiSb ends, before relaxing and in one cell of its face, in ScNiSb, ScNiSb at 2.1 Å"], "other_endings": ["in the same DFT with Y₃TaO₇ ending in YO, YO at 0.6 Å, O₂ at 0.8 Å, YTa₂O₆ at 2.2 Å (the cut goes through a plane of Y₂O₄, and leaves it partly filled, with YO), which ranks 0.12 J/m² behind: valence offset +3.76 eV, conduction offset −0.95 eV, dipole +2.04 eV and work of separation 1.16 J/m², with a bare ionisation energy of 5.73 eV for Y₃TaO₇ and Sc–O nearest across (its joined cell's furthest atom, of Sc, moved 0.66 Å)"], "bonding": "shortest distance across 1.97 Å (Sc–O, the film's atom first); contacts within 1.17 times their covalent radii and 0.7 Å of both atoms' shortest: Sc–O 5.1 per nm² at 1.97–2.04 Å, Ni–Y 2.6 per nm² at 2.65–3.21 Å, Sb–Y 2.6 per nm² at 3.14–3.33 Å, Sc–Y 1.3 per nm² at 3.76 Å", "structure": {"cell_A": [[7.424, 0.0, 0.0], [0.0, 10.467, 0.0], [0.0, 0.0, 56.0]], "symbols": "Y Y O O O O Y Ta O O O O O O Ta Y O O O O Y Y Y Y O O O O Y Ta O O O O O O Ta Y O O O O Y Y Y Y O O O O Y Ta O O O O O O Ta Y O O O O Y Y Y Y O O O O Y Ta O O O O O O Ta Y O O O O Y Y Y Y O O O O Y Ta O O O O O O Ta Y O O O O Y Y Sc Ni Sb Sc Ni Sb Sc Ni Sb Sc Ni Sb Sc Ni Sb Sc Ni Sb Sc Ni Sb Sc Ni Sb Sc Ni Sb Sc Ni Sb Sc Ni Sb Sc Ni Sb Sc Ni Sb Sc Ni Sb Sc Ni Sb Sc Ni Sb Sc Ni Sb Sc Ni Sb Sc Ni Sb Sc Ni Sb Sc Ni Sb Sc Ni Sb Sc Ni Sb Sc Ni Sb Sc Ni Sb Sc Ni Sb Sc Ni Sb Sc Ni Sb Sc Ni Sb Sc Ni Sb Sc Ni Sb Sc Ni Sb Sc Ni Sb", "substrate_atoms": 110, "positions_from_the_learned_potential_A": [[1.05, 7.57, 7.56], [1.82, 3.13, 7.17], [0.41, 5.61, 6.96], [7.15, 3.18, 7.95], [2.96, 6.76, 7.71], [3.76, 4.04, 7.25], [3.77, 0.02, 9.07], [3.65, 5.29, 8.65], [2.07, 1.51, 8.47], [5.77, 9.07, 8.57], [1.81, 4.46, 8.9], [5.53, 5.8, 8.73], [1.77, 9.24, 8.79], [5.46, 1.24, 9.06], [7.24, 4.91, 8.65], [7.32, 0.11, 9.12], [7.23, 4.23, 10.51], [0.41, 6.81, 9.49], [3.9, 3.98, 10.27], [3.59, 6.56, 10.34], [1.84, 2.89, 10.54], [5.64, 7.65, 10.24], [5.59, 2.62, 10.69], [1.93, 7.98, 10.74], [0.25, 1.34, 10.98], [7.19, 9.18, 11.0], [3.35, 1.29, 11.09], [4.02, 9.2, 10.99], [3.76, 5.26, 12.26], [3.71, 0.0, 12.49], [1.86, 6.69, 12.49], [5.57, 3.78, 12.49], [1.86, 9.76, 12.49], [5.57, 0.7, 12.49], [1.86, 3.88, 12.49], [5.57, 6.58, 12.49], [0.0, 0.0, 12.5], [0.0, 5.23, 12.69], [7.12, 9.13, 13.87], [0.31, 1.34, 13.87], [3.9, 9.18, 14.02], [3.52, 1.29, 14.02], [1.8, 8.03, 14.23], [5.62, 2.43, 14.23], [5.51, 7.67, 14.49], [1.91, 2.8, 14.49], [0.19, 6.52, 14.7], [7.24, 3.95, 14.7], [3.4, 6.57, 14.85], [4.02, 3.9, 14.85], [3.71, 0.0, 16.03], [3.71, 5.23, 16.21], [1.86, 1.45, 16.22], [5.57, 9.01, 16.22], [1.86, 4.53, 16.22], [5.57, 5.94, 16.22], [1.86, 9.12, 16.22], [5.57, 1.35, 16.22], [0.0, 5.23, 16.23], [0.0, 0.0, 16.42], [7.12, 3.9, 17.59], [0.31, 6.57, 17.59], [3.9, 3.95, 17.74], [3.52, 6.52, 17.74], [1.8, 2.8, 17.96], [5.62, 7.67, 17.96], [5.51, 2.43, 18.21], [1.91, 8.03, 18.21], [0.19, 1.29, 18.42], [7.24, 9.18, 18.42], [3.4, 1.34, 18.57], [4.02, 9.13, 18.57], [3.71, 5.23, 19.75], [3.7, 0.01, 19.91], [1.83, 6.63, 19.9], [5.46, 3.76, 20.0], [1.86, 9.71, 19.96], [5.59, 0.66, 19.93], [1.92, 3.8, 20.03], [5.6, 6.58, 19.92], [0.02, 10.45, 19.92], [0.01, 5.19, 20.07], [7.16, 9.19, 21.43], [0.3, 1.28, 21.39], [3.91, 9.14, 21.49], [3.55, 1.29, 21.45], [1.87, 7.86, 21.64], [5.67, 2.4, 21.65], [5.54, 7.61, 21.93], [1.9, 2.74, 22.12], [0.12, 6.52, 22.02], [7.25, 3.95, 22.04], [3.55, 6.32, 22.08], [4.3, 3.61, 22.93], [3.69, 10.38, 23.36], [3.68, 5.24, 23.75], [1.89, 1.17, 23.65], [5.6, 8.9, 23.86], [1.87, 4.74, 23.39], [5.55, 5.99, 23.71], [1.86, 8.89, 23.68], [5.62, 1.16, 23.61], [0.0, 5.23, 23.58], [0.09, 10.4, 23.45], [7.06, 3.82, 24.7], [0.3, 6.67, 24.92], [3.63, 4.08, 25.4], [3.43, 6.73, 25.04], [5.59, 7.5, 25.46], [5.35, 2.74, 25.09], [3.26, 3.64, 48.84], [5.78, 2.8, 48.74], [0.78, 1.89, 49.04], [6.95, 3.63, 46.79], [2.0, 2.75, 46.74], [4.46, 1.88, 46.75], [3.23, 3.62, 44.62], [5.71, 2.75, 44.62], [0.76, 1.88, 44.62], [6.95, 3.62, 42.49], [2.0, 2.75, 42.49], [2.0, 5.37, 42.49], [5.71, 0.14, 40.34], [5.71, 2.75, 40.34], [0.76, 1.88, 40.34], [6.95, 3.62, 38.2], [2.0, 2.75, 38.2], [2.0, 5.37, 38.2], [3.24, 3.62, 36.05], [5.71, 2.75, 36.05], [0.76, 1.88, 36.05], [6.95, 3.62, 33.9], [2.0, 2.75, 33.9], [2.0, 5.37, 33.9], [3.21, 3.66, 31.74], [5.71, 2.75, 31.8], [0.77, 1.87, 31.78], [6.99, 3.6, 29.69], [1.98, 2.77, 29.63], [1.97, 5.45, 29.5], [3.21, 3.75, 27.35], [5.72, 2.72, 27.71], [0.76, 1.91, 27.3], [0.79, 7.13, 48.84], [3.31, 6.29, 48.74], [5.73, 5.38, 49.04], [4.48, 7.12, 46.79], [6.95, 6.24, 46.74], [1.99, 5.36, 46.75], [0.76, 7.11, 44.62], [3.24, 6.24, 44.62], [5.71, 5.37, 44.62], [4.47, 7.11, 42.49], [6.95, 6.24, 42.49], [6.95, 8.86, 42.49], [3.24, 3.62, 40.34], [3.24, 6.24, 40.34], [5.71, 5.37, 40.34], [4.47, 7.11, 38.2], [6.95, 6.24, 38.2], [6.95, 8.86, 38.2], [0.76, 7.11, 36.05], [3.24, 6.24, 36.05], [5.71, 5.37, 36.05], [4.47, 7.11, 33.9], [6.95, 6.24, 33.9], [6.95, 8.86, 33.9], [0.78, 7.11, 31.76], [3.23, 6.24, 31.76], [5.71, 5.37, 31.79], [4.49, 7.13, 29.64], [6.96, 6.21, 29.73], [7.03, 8.76, 29.56], [1.8, 7.85, 25.38], [3.47, 6.43, 27.59], [5.79, 5.29, 27.64], [5.74, 0.16, 48.84], [0.84, 9.78, 48.74], [3.26, 8.87, 49.04], [2.0, 0.14, 46.79], [4.48, 9.73, 46.74], [6.94, 8.85, 46.75], [5.71, 0.14, 44.62], [0.76, 9.73, 44.62], [3.24, 8.86, 44.62], [2.0, 0.14, 42.49], [4.47, 9.73, 42.49], [4.47, 1.88, 42.49], [0.76, 7.11, 40.34], [0.76, 9.73, 40.34], [3.24, 8.86, 40.34], [2.0, 0.14, 38.2], [4.47, 9.73, 38.2], [4.47, 1.88, 38.2], [5.71, 0.14, 36.05], [0.76, 9.73, 36.05], [3.24, 8.86, 36.05], [2.0, 0.14, 33.9], [4.47, 9.73, 33.9], [4.47, 1.88, 33.9], [5.74, 0.12, 31.75], [0.77, 9.72, 31.76], [3.23, 8.87, 31.77], [1.96, 0.15, 29.57], [4.52, 9.76, 29.7], [4.41, 1.9, 29.68], [5.84, 0.19, 27.66], [0.8, 9.75, 27.41], [3.38, 9.06, 27.43]], "relaxed_positions_A": [[1.05, 7.57, 7.56], [1.82, 3.13, 7.17], [0.41, 5.61, 6.96], [7.15, 3.18, 7.95], [2.96, 6.76, 7.71], [3.76, 4.04, 7.25], [3.77, 0.02, 9.07], [3.65, 5.29, 8.65], [2.07, 1.51, 8.47], [5.77, 9.07, 8.57], [1.81, 4.46, 8.9], [5.53, 5.8, 8.73], [1.77, 9.24, 8.79], [5.46, 1.24, 9.06], [7.24, 4.91, 8.65], [7.32, 0.11, 9.12], [7.23, 4.23, 10.51], [0.41, 6.81, 9.49], [3.9, 3.98, 10.27], [3.59, 6.56, 10.34], [1.84, 2.89, 10.54], [5.64, 7.65, 10.24], [5.59, 2.62, 10.69], [1.93, 7.98, 10.74], [0.25, 1.34, 10.98], [7.19, 9.18, 11.0], [3.35, 1.29, 11.09], [4.02, 9.2, 10.99], [3.76, 5.26, 12.26], [3.71, 0.0, 12.49], [1.86, 6.69, 12.49], [5.57, 3.78, 12.49], [1.86, 9.76, 12.49], [5.57, 0.7, 12.49], [1.86, 3.88, 12.49], [5.57, 6.58, 12.49], [0.0, 0.0, 12.5], [0.0, 5.23, 12.69], [7.12, 9.13, 13.87], [0.31, 1.34, 13.87], [3.9, 9.18, 14.02], [3.52, 1.29, 14.02], [1.8, 8.03, 14.23], [5.62, 2.43, 14.23], [5.51, 7.67, 14.49], [1.91, 2.8, 14.49], [0.19, 6.52, 14.7], [7.24, 3.95, 14.7], [3.4, 6.57, 14.85], [4.02, 3.9, 14.85], [3.71, 0.0, 16.03], [3.71, 5.23, 16.21], [1.86, 1.45, 16.22], [5.57, 9.01, 16.22], [1.86, 4.53, 16.22], [5.57, 5.94, 16.22], [1.86, 9.12, 16.22], [5.57, 1.35, 16.22], [0.0, 5.23, 16.23], [0.0, 0.0, 16.42], [7.12, 3.9, 17.59], [0.31, 6.57, 17.59], [3.9, 3.95, 17.74], [3.52, 6.52, 17.74], [1.8, 2.8, 17.96], [5.62, 7.67, 17.96], [5.51, 2.43, 18.21], [1.91, 8.03, 18.21], [0.19, 1.29, 18.42], [7.24, 9.18, 18.42], [3.4, 1.34, 18.57], [4.02, 9.13, 18.57], [3.71, 5.23, 19.75], [3.7, 0.01, 19.92], [1.82, 6.63, 19.88], [5.47, 3.75, 19.98], [1.86, 9.72, 19.95], [5.58, 0.65, 19.94], [1.92, 3.81, 20.01], [5.6, 6.57, 19.9], [0.01, 10.45, 19.95], [0.01, 5.18, 20.11], [7.15, 9.17, 21.42], [0.31, 1.3, 21.36], [3.9, 9.12, 21.46], [3.53, 1.29, 21.44], [1.86, 7.85, 21.65], [5.65, 2.4, 21.67], [5.53, 7.58, 21.94], [1.91, 2.75, 22.15], [0.11, 6.5, 22.03], [7.25, 3.94, 22.03], [3.55, 6.31, 22.05], [4.25, 3.59, 22.93], [3.68, 10.34, 23.36], [3.65, 5.26, 23.78], [1.89, 1.16, 23.64], [5.54, 8.87, 23.79], [1.85, 4.76, 23.4], [5.54, 5.96, 23.72], [1.85, 8.88, 23.66], [5.6, 1.14, 23.59], [-0.02, 5.21, 23.61], [0.08, 10.37, 23.51], [7.03, 3.76, 24.67], [0.29, 6.64, 24.94], [3.62, 4.11, 25.4], [3.42, 6.78, 24.98], [5.62, 7.56, 25.48], [5.28, 2.72, 25.06], [3.32, 3.68, 48.83], [5.84, 2.84, 48.73], [0.84, 1.93, 49.03], [7.01, 3.66, 46.78], [2.06, 2.79, 46.73], [4.52, 1.91, 46.75], [3.29, 3.66, 44.61], [5.77, 2.79, 44.61], [0.82, 1.92, 44.61], [7.01, 3.66, 42.48], [2.06, 2.79, 42.48], [2.05, 5.41, 42.48], [5.77, 0.17, 40.34], [5.77, 2.79, 40.34], [0.82, 1.92, 40.34], [7.01, 3.66, 38.19], [2.06, 2.79, 38.19], [2.05, 5.41, 38.19], [3.29, 3.66, 36.04], [5.77, 2.79, 36.04], [0.82, 1.92, 36.04], [7.01, 3.66, 33.89], [2.06, 2.79, 33.89], [2.05, 5.41, 33.89], [3.28, 3.69, 31.74], [5.76, 2.79, 31.77], [0.82, 1.9, 31.76], [7.06, 3.65, 29.67], [2.06, 2.82, 29.63], [2.04, 5.47, 29.54], [3.23, 3.75, 27.37], [5.76, 2.76, 27.68], [0.79, 1.91, 27.4], [0.84, 7.17, 48.83], [3.37, 6.33, 48.73], [5.79, 5.42, 49.03], [4.53, 7.15, 46.78], [7.01, 6.28, 46.73], [2.05, 5.4, 46.75], [0.82, 7.15, 44.61], [3.29, 6.28, 44.61], [5.77, 5.41, 44.61], [4.53, 7.15, 42.48], [7.0, 6.28, 42.48], [7.0, 8.9, 42.48], [3.29, 3.66, 40.34], [3.29, 6.28, 40.34], [5.77, 5.41, 40.34], [4.53, 7.15, 38.19], [7.0, 6.28, 38.19], [7.0, 8.9, 38.19], [0.82, 7.15, 36.04], [3.29, 6.28, 36.04], [5.77, 5.41, 36.04], [4.53, 7.15, 33.89], [7.0, 6.28, 33.89], [7.0, 8.9, 33.89], [0.83, 7.16, 31.74], [3.29, 6.28, 31.76], [5.77, 5.4, 31.77], [4.54, 7.19, 29.63], [7.02, 6.26, 29.65], [7.07, 8.81, 29.52], [1.75, 7.88, 25.4], [3.49, 6.44, 27.61], [5.78, 5.29, 27.65], [5.79, 0.19, 48.83], [0.89, 9.81, 48.73], [3.31, 8.91, 49.03], [2.06, 0.17, 46.78], [4.53, 9.77, 46.73], [6.99, 8.89, 46.75], [5.77, 0.17, 44.61], [0.82, 9.76, 44.61], [3.29, 8.89, 44.61], [2.06, 0.17, 42.48], [4.53, 9.77, 42.48], [4.53, 1.92, 42.48], [0.82, 7.15, 40.34], [0.82, 9.77, 40.34], [3.29, 8.9, 40.34], [2.06, 0.17, 38.19], [4.53, 9.77, 38.19], [4.53, 1.92, 38.19], [5.77, 0.17, 36.04], [0.82, 9.77, 36.04], [3.29, 8.9, 36.04], [2.06, 0.17, 33.89], [4.53, 9.77, 33.89], [4.53, 1.92, 33.89], [5.79, 0.15, 31.73], [0.82, 9.76, 31.74], [3.29, 8.91, 31.76], [2.01, 0.17, 29.57], [4.56, 9.8, 29.66], [4.46, 1.91, 29.64], [5.89, 0.18, 27.59], [0.79, 9.76, 27.32], [3.39, 9.07, 27.44]], "largest_force_eV_per_A": 0.064}, "notes_on_the_results": {"warnings": ["Y₃TaO₇'s bare levels, and so the dipole, are those of its partly filled plane, and may be far from a real surface's. So may the line-up, where the crystals hardly bond.", "The joined cell has next to no gap in r²SCAN, so the offsets depend on how the states there are filled.", "The joined cell has rearranged, moving an atom of Sc in ScNiSb by 2.4 Å, and another search could end elsewhere.", "Alone, the slab of Y₃TaO₇ has rearranged, moving an atom of Y by 1.4 Å. Its bare levels are that slab's, and the work is measured against it."]}, "run_times": ["structure search with the learned potential PET-MAD and D3 (209 atoms): 673 s on 16 vCPUs (Intel Xeon).", "r²SCAN+rVV10 potentials and edges of a bulk crystal in our DFT code, 2 runs (3 to 22 atoms): 5 to 15 s each on 16 vCPUs (AMD EPYC).", "HSE06 band edges of a bulk crystal in our DFT code (22 atoms): 13 s on 60 vCPUs (AMD EPYC).", "HSE06 band edges of a bulk crystal in our DFT code (3 atoms): 17 s on 16 vCPUs (AMD EPYC).", "r²SCAN+rVV10 relaxation of a slab in our DFT code, 5 runs (99 to 209 atoms): 87 to 2,323 s each on 16 vCPUs (AMD EPYC, Intel Xeon).", "r²SCAN+rVV10 single point of a slab in our DFT code, 5 runs (99 to 209 atoms): 53 to 473 s each on 16 vCPUs (AMD EPYC, Intel Xeon)."]}